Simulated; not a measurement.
{"material": "P6/mmm TaB₂(10-12) on Fm-3m CaS(100)", "family": "metals on semiconductors and insulators", "design": {"substrate": "CaS", "film": "TaB2", "fit": 1}, "method": "One abrupt interface between two stoichiometric slabs in vacuum, at 0 K, with the film strained to the substrate. Indices are on the axes of each space group's standard setting. Each crystal was relaxed beforehand in r²SCAN+rVV10 in VASP. The learned potential PET-MAD ranked its faces and endings, and with D3 chose the arrangement, and but for magnetic metals and some other magnets set the film's thinning and inner displacements and each slab's far face, which DFT holds as they are. r²SCAN+rVV10 in our DFT code (PAW, 480 eV, dipole correction) relaxed up to 6 Å on each side of the interface, and the same atoms of each slab alone, for up to three pairs of endings. The values are those of the pair with the highest work of separation less the cost of its two cuts, which is the potential's less what the bare slabs gain in DFT. Band edges are those of the unstrained bulk crystals in HSE06, plus any spin–orbit shift from r²SCAN in VASP, lined up by the atoms' potentials in each slab's middle, and followed to the interface along any field there.", "check_against_measurements": {"summary": "The barriers were compared with published measurements on 249 pairs, whatever face was measured and with a pair's two barriers related by its measured gap, and were 0.45 eV off for electrons and 0.53 for holes (root mean square), with the largest misses on wide gaps. Their differences between two substrates under one metal beat predicting none, though for electrons only narrowly without the gaps of over 5 eV, but those between two metals on one substrate didn't: they were 0.44 eV off against 0.38, though 70% of those measured at 0.2 eV or more had the right sign. The works were compared with those of 62 pairs, mostly from liquid drops on ceramics or glass and then raised by 28% (the median by which the solid metals' calculated surface energies exceed their liquids' measured surface tensions), and were 0.76 J/m² too high on average, most of all on nitrides, SiC and diamond, and their differences were worse than predicting none (1.04 against 0.54 J/m²). The dipole is unchecked. Where two metals' barriers were calculated to differ by 0.65 eV or more, the measured difference was typically a third of that, so a ranking of metals is the calculation's, and may not hold in real contacts. The 25 electron barriers that were calculated at 0.6 eV or less, with 1.5 eV or more for holes, were 0.5 eV too low on average. About a fifth of the library was added after this comparison: most of its magnets, ordered alloys and semimetals, every crystal of over 24 atoms, and those with Pr, Nd or a noble gas. Eleven electron barriers with those metals, seven of them Cr's, were then 0.77 eV off, or 0.43 without Cr on BN, which was 2.2 eV too low. Three more were stopped unfinished.", "properties": {"electron barrier": {"bar": "missed, with an error in a change of substrate of 0.63 eV, against a bar of 0.40 and 1.31 for predicting no change", "least_change_taken_as_resolved": "0.65 eV"}, "hole barrier": {"bar": "missed, with an error in a change of substrate of 0.80 eV, against a bar of 0.40 and 1.71 for predicting no change", "least_change_taken_as_resolved": "0.8 eV"}}, "failed": {"a barrier's change between two metals on one substrate": "an error of 0.44 eV, against a bar of 0.40 and 0.38 for predicting no change", "work of separation": "an error in a change of 1.04 J/m², against a bar of 0.45 and 0.54 for predicting no change"}}, "known_limit": "Against measurements of liquid metals on crystals with a gap, this method's works of separation did worse than predicting no change. They are those of ideal, clean faces, and can be many times the measured ones, above all on diamond, SiC and nitrides. Our DFT code often warns that a k-mesh, which is shifted off Γ, lacks the crystal's symmetry. For 107 bulk crystals with that warning, the HSE06 gaps were within 0.1 eV of VASP's. Its effect on the slabs is untested.", "warnings": ["Nothing tests how far the two crystals would react in time, or whether this interface could be grown. Other faces, endings or oxygen contents can give very different values."], "substrate": {"formula": "CaS", "space_group": "Fm-3m", "lattice_lengths_A": [5.684, 5.684, 5.684], "face": "(100)", "cells_in_the_ending": 1, "outer_planes_before_relaxing": "CaS, CaS at 2.8 Å", "on_the_relaxed_bare_face": "each element's outermost atom lies at a depth of 0.0 Å for S and 0.1 Å for Ca", "hse06_gap_eV": 3.4, "r2scan_rvv10_gap_without_spin_orbit_coupling_eV": 2.75, "spin_orbit_coupling_included": false, "bare_ionisation_energy_eV": 5.33, "bare_electron_affinity_eV": 1.94}, "film": {"formula": "TaB2", "space_group": "P6/mmm", "lattice_lengths_A": [3.082, 3.082, 3.31], "face": "(10-12)", "cells_in_the_ending": 1, "outer_planes_before_relaxing": "Ta, B at 0.5 Å, B at 0.9 Å, Ta at 1.4 Å", "on_the_relaxed_bare_face": "each element's outermost atom lies at a depth of 0.0 Å for Ta and 0.3 Å for B", "note": "The lattice lengths are the unstrained crystal's, and the bare levels the strained film's.", "bare_work_function_eV": 4.05}, "fit": "4 cells of TaB₂(10-12) on 5 of CaS(100), with [14-5-3] along [01-3], in 80.8 Å² and 166 atoms; the film is strained by +3.1% and +1.2% in the plane and −0.8% along its normal", "values": {"electron_barrier_eV": 0.61, "hole_barrier_eV": 2.78, "work_of_separation_J_per_m2": 1.3, "shortest_distance_across_A": 2.55, "interface_dipole_eV": 1.5}, "standard_errors": {}, "definitions": {"electron_barrier_eV": "The substrate's conduction edge less the Fermi level.", "hole_barrier_eV": "The Fermi level less the substrate's valence edge.", "work_of_separation_J_per_m2": "The energy to part the interface into two relaxed slabs, with the film still strained.", "shortest_distance_across_A": "The shortest distance between an atom of the substrate and one of the film.", "interface_dipole_eV": "How far joining raises the film's levels against the substrate's, from where a common vacuum level puts them."}, "search": ["the learned potential PET-MAD, with D3's dispersion, relaxed 32 placings of 2 pairs of endings, and has a work of separation of 1.34 J/m² for this one", "CaS ends, before relaxing and in one cell of its face, in CaS, CaS at 2.8 Å", "TaB₂ ends, before relaxing and in one cell of its face, in Ta, B at 0.5 Å, B at 0.9 Å, Ta at 1.4 Å"], "other_endings": ["in the same DFT with TaB₂ ending in B, B at 0.5 Å, Ta at 0.9 Å, B at 1.4 Å, which ranks 0.48 J/m² behind: electron barrier 0.98 eV, hole barrier 2.42 eV, dipole +2.09 eV and work of separation 0.80 J/m², with a bare work function of 5.00 eV for TaB₂ and B–S nearest across (its joined cell's furthest atom, of B, moved 0.33 Å)"], "bonding": "shortest distance across 2.55 Å (Ta–S, the film's atom first); contacts within 1.17 times their covalent radii and 0.7 Å of both atoms' shortest: Ta–S 7.4 per nm² at 2.55–2.99 Å, B–Ca 3.7 per nm² at 2.66–3.02 Å, Ta–Ca 8.7 per nm² at 3.18–3.68 Å", "structure": {"cell_A": [[4.019, 8.039, 0.0], [-8.039, 4.019, 0.0], [0.0, 0.0, 43.2]], "symbols": "Ca S Ca S Ca S Ca S Ca S Ca S Ca S Ca S Ca S Ca S Ca S Ca S Ca S Ca S Ca S Ca S Ca S Ca S Ca S Ca S Ca S Ca S Ca S Ca S Ca S Ca S Ca S Ca S Ca S Ca S Ca S Ca S Ca S Ca S Ca S B B Ta B B Ta B B Ta B B Ta B B Ta B B Ta B B Ta B B Ta B B Ta B B Ta B B Ta B B Ta B B Ta B B Ta B B Ta B B Ta B B Ta B B Ta B B Ta B B Ta B B Ta B B Ta B B Ta B B Ta B B Ta B B Ta B B Ta B B Ta B B Ta B B Ta B B Ta B B Ta", "substrate_atoms": 70, "positions_from_the_learned_potential_A": [[-4.02, 4.02, 6.78], [-2.01, 6.03, 6.7], [-2.01, 6.03, 9.54], [-4.02, 4.02, 9.57], [-4.02, 4.02, 12.4], [-2.01, 6.03, 12.4], [-2.01, 6.03, 15.24], [-4.02, 4.02, 15.24], [-4.02, 4.02, 18.08], [-2.01, 6.03, 18.08], [-2.0, 5.99, 20.95], [-4.0, 3.98, 21.01], [-4.37, 3.95, 24.05], [-2.17, 5.87, 24.12], [-4.02, 8.04, 6.78], [-2.01, 10.05, 6.7], [-2.01, 10.05, 9.54], [-4.02, 8.04, 9.57], [-4.02, 8.04, 12.4], [-2.01, 10.05, 12.4], [-2.01, 10.05, 15.24], [-4.02, 8.04, 15.24], [-4.02, 8.04, 18.08], [-2.01, 10.05, 18.08], [-2.0, 10.04, 20.92], [-4.0, 8.02, 20.82], [-4.13, 7.96, 23.5], [-2.25, 9.97, 23.74], [-4.02, 12.06, 6.78], [-6.03, 6.03, 6.7], [-6.03, 6.03, 9.54], [-4.02, 12.06, 9.57], [0.0, 0.0, 12.4], [-6.03, 6.03, 12.4], [-6.03, 6.03, 15.24], [0.0, 0.0, 15.24], [0.0, 0.0, 18.08], [-6.03, 6.03, 18.08], [-6.02, 6.02, 20.79], [-0.04, 0.03, 20.83], [-7.94, 4.12, 23.52], [-6.01, 6.01, 23.43], [0.0, 4.02, 6.78], [2.01, 6.03, 6.7], [2.01, 6.03, 9.54], [0.0, 4.02, 9.57], [0.0, 4.02, 12.4], [2.01, 6.03, 12.4], [2.01, 6.03, 15.24], [0.0, 4.02, 15.24], [0.0, 4.02, 18.08], [2.01, 6.03, 18.08], [2.0, 6.05, 20.92], [-0.01, 4.06, 21.02], [0.36, 4.02, 24.0], [2.24, 6.11, 23.84], [0.0, 8.04, 6.78], [-2.01, 2.01, 6.7], [-2.01, 2.01, 9.54], [0.0, 8.04, 9.57], [0.0, 8.04, 12.4], [-2.01, 2.01, 12.4], [-2.01, 2.01, 15.24], [0.0, 8.04, 15.24], [0.0, 8.04, 18.08], [-2.01, 2.01, 18.08], [-2.02, 2.05, 20.92], [0.01, 8.04, 21.14], [0.04, 8.03, 24.2], [-1.87, 2.24, 24.13], [2.08, 5.48, 36.5], [2.34, 7.24, 36.25], [0.18, 6.52, 35.7], [-2.18, 5.74, 35.48], [-1.96, 7.48, 35.03], [2.82, 5.73, 34.34], [0.5, 4.95, 33.93], [0.76, 6.71, 33.47], [-1.52, 5.95, 33.04], [2.24, 7.21, 32.54], [-1.55, 0.92, 32.09], [1.19, 5.18, 31.64], [-1.1, 4.42, 31.18], [-0.88, 6.16, 30.71], [2.87, 7.41, 30.22], [0.58, 6.65, 29.77], [0.82, 8.41, 29.33], [-0.46, 4.61, 28.86], [-4.75, 9.9, 28.34], [-2.49, 5.62, 27.98], [1.25, 6.89, 27.53], [-0.93, 6.13, 26.96], [-0.81, 7.86, 26.65], [-2.94, 7.06, 26.27], [-4.95, 6.48, 36.5], [-4.7, 8.24, 36.25], [1.18, 3.51, 35.7], [-1.17, 2.72, 35.48], [-0.96, 4.47, 35.03], [-4.21, 6.73, 34.34], [-6.54, 5.96, 33.93], [1.76, 3.7, 33.47], [-0.52, 2.94, 33.04], [-4.79, 8.21, 32.54], [-4.56, 9.97, 32.09], [-5.84, 6.19, 31.64], [-0.1, 1.4, 31.18], [0.13, 3.15, 30.72], [-4.17, 8.43, 30.23], [1.59, 3.64, 29.77], [1.83, 5.39, 29.31], [0.53, 1.62, 28.87], [-3.75, 6.88, 28.4], [-1.51, 2.62, 27.96], [-5.77, 7.87, 27.5], [0.06, 3.13, 26.83], [0.23, 4.86, 26.61], [-1.97, 4.16, 26.19], [-3.95, 3.47, 36.5], [-3.69, 5.23, 36.25], [-5.85, 4.51, 35.7], [3.85, 7.75, 35.48], [0.05, 1.45, 35.03], [-3.2, 3.72, 34.34], [-5.53, 2.94, 33.93], [-5.27, 4.7, 33.47], [-7.55, 3.94, 33.04], [-3.79, 5.2, 32.54], [-3.56, 6.95, 32.09], [-4.84, 3.17, 31.64], [-3.11, 10.45, 31.18], [-6.91, 4.16, 30.71], [-3.17, 5.4, 30.24], [-5.46, 4.64, 29.77], [-5.22, 6.4, 29.32], [-2.49, 10.66, 28.87], [-2.74, 3.88, 28.38], [3.54, 7.62, 27.88], [-4.8, 4.86, 27.51], [-7.02, 4.13, 26.71], [-6.84, 5.86, 26.6], [-1.05, 1.18, 26.28], [1.08, 8.49, 36.5], [-2.69, 2.22, 36.25], [-0.83, 9.53, 35.7], [-3.18, 8.75, 35.48], [-2.97, 10.5, 35.03], [1.82, 8.74, 34.34], [-0.51, 7.97, 33.93], [-0.25, 9.73, 33.47], [-2.53, 8.97, 33.04], [-2.78, 2.18, 32.54], [-2.55, 3.94, 32.09], [0.19, 8.2, 31.64], [-2.11, 7.43, 31.18], [-1.89, 9.19, 30.72], [-2.17, 2.4, 30.24], [-0.43, 9.67, 29.78], [-4.22, 3.39, 29.32], [-1.47, 7.65, 28.88], [2.28, 8.9, 28.41], [-3.5, 8.65, 27.92], [0.22, 9.9, 27.53], [-1.99, 9.15, 26.9], [-1.8, 10.89, 26.63], [-3.98, 10.08, 26.09]], "relaxed_positions_A": [[-4.02, 4.02, 6.78], [-2.01, 6.03, 6.7], [-2.01, 6.03, 9.54], [-4.02, 4.02, 9.57], [-4.02, 4.02, 12.4], [-2.01, 6.03, 12.4], [-2.01, 6.03, 15.24], [-4.02, 4.02, 15.24], [-4.02, 4.02, 18.08], [-2.01, 6.03, 18.08], [-2.01, 6.0, 20.97], [-4.01, 3.99, 20.98], [-4.35, 3.98, 24.0], [-2.18, 5.9, 24.11], [-4.02, 8.04, 6.78], [-2.01, 10.05, 6.7], [-2.01, 10.05, 9.54], [-4.02, 8.04, 9.57], [-4.02, 8.04, 12.4], [-2.01, 10.05, 12.4], [-2.01, 10.05, 15.24], [-4.02, 8.04, 15.24], [-4.02, 8.04, 18.08], [-2.01, 10.05, 18.08], [-2.0, 10.04, 20.92], [-4.0, 8.03, 20.81], [-4.13, 8.0, 23.5], [-2.23, 10.0, 23.72], [-4.02, 12.06, 6.78], [-6.03, 6.03, 6.7], [-6.03, 6.03, 9.54], [-4.02, 12.06, 9.57], [0.0, 0.0, 12.4], [-6.03, 6.03, 12.4], [-6.03, 6.03, 15.24], [0.0, 0.0, 15.24], [0.0, 0.0, 18.08], [-6.03, 6.03, 18.08], [-6.02, 6.03, 20.81], [-0.04, 0.03, 20.81], [-7.95, 4.11, 23.5], [-6.01, 6.02, 23.46], [0.0, 4.02, 6.78], [2.01, 6.03, 6.7], [2.01, 6.03, 9.54], [0.0, 4.02, 9.57], [0.0, 4.02, 12.4], [2.01, 6.03, 12.4], [2.01, 6.03, 15.24], [0.0, 4.02, 15.24], [0.0, 4.02, 18.08], [2.01, 6.03, 18.08], [2.0, 6.06, 20.94], [-0.01, 4.06, 20.99], [0.33, 4.02, 23.95], [2.21, 6.11, 23.8], [0.0, 8.04, 6.78], [-2.01, 2.01, 6.7], [-2.01, 2.01, 9.54], [0.0, 8.04, 9.57], [0.0, 8.04, 12.4], [-2.01, 2.01, 12.4], [-2.01, 2.01, 15.24], [0.0, 8.04, 15.24], [0.0, 8.04, 18.08], [-2.01, 2.01, 18.08], [-2.03, 2.05, 20.94], [0.0, 8.05, 21.09], [0.01, 8.02, 24.15], [-1.93, 2.21, 24.17], [2.08, 5.46, 36.53], [2.33, 7.22, 36.28], [0.17, 6.5, 35.72], [-2.19, 5.72, 35.51], [-1.97, 7.46, 35.06], [2.82, 5.71, 34.37], [0.49, 4.93, 33.96], [0.75, 6.69, 33.5], [-1.53, 5.93, 33.07], [2.23, 7.19, 32.57], [-1.55, 0.9, 32.12], [1.18, 5.16, 31.67], [-1.11, 4.4, 31.2], [-0.88, 6.14, 30.74], [2.86, 7.39, 30.27], [0.59, 6.64, 29.8], [0.81, 8.39, 29.35], [-0.46, 4.6, 28.92], [-4.74, 9.89, 28.38], [-2.5, 5.61, 27.98], [1.26, 6.86, 27.58], [-0.9, 6.13, 26.96], [-0.8, 7.85, 26.69], [-2.91, 7.07, 26.28], [-4.96, 6.46, 36.53], [-4.7, 8.22, 36.28], [1.17, 3.49, 35.72], [-1.18, 2.7, 35.51], [-0.97, 4.45, 35.06], [-4.22, 6.71, 34.37], [-6.55, 5.94, 33.96], [1.76, 3.68, 33.5], [-0.53, 2.92, 33.07], [-4.8, 8.19, 32.57], [-4.57, 9.95, 32.12], [-5.85, 6.17, 31.67], [-0.1, 1.39, 31.2], [0.12, 3.13, 30.74], [-4.18, 8.41, 30.27], [1.59, 3.62, 29.79], [1.82, 5.36, 29.33], [0.54, 1.6, 28.92], [-3.74, 6.87, 28.43], [-1.49, 2.59, 27.97], [-5.77, 7.85, 27.55], [0.11, 3.13, 26.83], [0.24, 4.85, 26.62], [-1.94, 4.16, 26.22], [-3.95, 3.45, 36.53], [-3.7, 5.21, 36.28], [-5.86, 4.49, 35.72], [3.84, 7.72, 35.51], [0.04, 1.43, 35.06], [-3.21, 3.7, 34.37], [-5.54, 2.92, 33.96], [-5.28, 4.68, 33.5], [-7.56, 3.92, 33.07], [-3.8, 5.18, 32.57], [-3.56, 6.93, 32.12], [-4.85, 3.15, 31.67], [-3.12, 10.43, 31.2], [-6.91, 4.14, 30.75], [-3.18, 5.38, 30.27], [-5.45, 4.63, 29.79], [-5.22, 6.38, 29.34], [-2.49, 10.65, 28.93], [-2.74, 3.86, 28.39], [3.54, 7.61, 27.92], [-4.81, 4.84, 27.55], [-6.97, 4.13, 26.71], [-6.81, 5.85, 26.62], [-0.99, 1.16, 26.3], [1.07, 8.47, 36.53], [-2.69, 2.19, 36.28], [-0.83, 9.51, 35.72], [-3.19, 8.73, 35.51], [-2.98, 10.48, 35.06], [1.81, 8.72, 34.37], [-0.52, 7.95, 33.96], [-0.25, 9.71, 33.5], [-2.54, 8.95, 33.07], [-2.79, 2.16, 32.57], [-2.56, 3.92, 32.12], [0.18, 8.18, 31.67], [-2.11, 7.42, 31.21], [-1.9, 9.17, 30.75], [-2.17, 2.38, 30.27], [-0.42, 9.66, 29.8], [-4.22, 3.37, 29.35], [-1.47, 7.63, 28.93], [2.29, 8.88, 28.44], [-3.51, 8.64, 27.93], [0.21, 9.89, 27.6], [-1.96, 9.14, 26.89], [-1.78, 10.87, 26.66], [-3.95, 10.12, 26.13]], "largest_force_eV_per_A": 0.035}, "run_times": ["structure search with the learned potential PET-MAD and D3 (166 atoms): 181 s on 16 vCPUs (Intel Xeon).", "r²SCAN+rVV10 potentials and edges of a bulk crystal in our DFT code (2 atoms): 4 s on 16 vCPUs (AMD EPYC).", "HSE06 band edges of a bulk crystal in our DFT code (2 atoms): 10 s on 16 vCPUs (Intel Xeon).", "r²SCAN+rVV10 relaxation of a slab in our DFT code, 5 runs (70 to 166 atoms): 25 to 357 s each on 16 vCPUs (AMD EPYC).", "r²SCAN+rVV10 single point of a slab in our DFT code, 5 runs (70 to 166 atoms): 56 to 280 s each on 16 vCPUs (AMD EPYC)."]}